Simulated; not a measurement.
{"series": "Co clusters on chlorinated monoclinic HfO₂(-111), with 2.3 terminal Cl and 6.9 bridging Cl per nm²", "what_changes": "the number of atoms", "about": "These values are gathered from the members' own records, and the series may have further members that aren't given here. A pair of members is compared in the methods that have both. The methods disagree on it if two put it in opposite orders, each by more than any stated margin, and it's otherwise too close to tell if one is within that margin. Signs are counted likewise. A percentage is null where the mean size is within the margin. Agreement between methods doesn't show that they're right.", "quantities": [{"quantity": "energy per atom over the bulk metal, in eV", "methods_and_checks": ["Slab DFT in our DFT code, on the lowest flat and heaped clusters that a search with learned potentials and DFT found. Each semilocal method relaxed those, and any hybrid's or VASP's values are single points. A positive binding is a gain. One that breaks or much stretches a bond of the slab counts as reacted, and is used only where no other was found, or where most clusters react. A cluster is heaped if an atom sits on top of others, or stands over 1.2 Å above one and clearly further from the slab, so an upright one counts. Any other is called flat, and can be tilted, puckered or even three-dimensional. Either may be a saddle. This method missed our own marks against measurements. In r²SCAN+rVV10, dimers' binding on metals had a median error of 47% (0.09 eV; always guessing the measured median gives 34%), too strong in 6 of 14, with the right sign in 10 of 11 changes over 0.1 eV. Lone atoms' binding, nearly all on metals, had a median error of 26% (0.53 eV; always guessing the measured median gives 15%), too strong in 21 of 26, with the right sign in 48 of 62 changes over 0.1 eV. Whether the flat cluster of six is the lower gave the observed wetting in 50 of 59 pairs, and wrongly said 'wets' in 9 and 'does not wet' in 0, while guessing that metals alone are wetted gets 50. No nitride, silica or passivated face was among these. The search can miss a form's lowest cluster, and the slab, its mesh or a sheet's cell can be too small. A search of twice the effort from another seed, on 25 random pairs whose surface mostly stays intact, ended over 0.1 eV lower for 8 of 129 structures and as much higher for 1 (by at most 1.2 eV, or 11% of that one's binding against free atoms). It found 6 forms that the first hadn't, and missed 3. With a denser mesh (and a metal one layer thicker) or a wider sheet, the binding per atom of 12 clusters of four against free atoms moved by at most 0.09 eV (2%). Heaped less flat moved by at most 0.11 eV (10% of its mean size), but for one case whose new search missed the lowest heap, by 2.0 eV."], "members": [{"member": "2 atoms", "note": "The surface reacts, and a lower structure may well have been missed.", "r²SCAN+rVV10": 1.93, "PBEsol": 1.93, "rev-vdW-DF2": 1.92}, {"member": "3 atoms", "note": "The surface reacts, and a lower structure may well have been missed.", "r²SCAN+rVV10": 1.79, "PBEsol": 1.83, "rev-vdW-DF2": 1.89}], "agreement": {"margin": 0.04, "all methods": {"on_each_member's_sign": {"agree": 2, "disagree": 0}, "on_each_pair's_order": {"agree": 0, "disagree": 0, "too_close_to_tell": 1}}, "PBEsol against r²SCAN+rVV10": {"on_each_member's_sign": {"agree": 2, "disagree": 0}, "on_each_pair's_order": {"agree": 1, "disagree": 0}, "mean_difference": 0.02, "mean_absolute_difference_as_percent_of_the_mean_size": 1.1, "mean_absolute_difference_in_changes_between_members_as_percent_of_their_mean_size": 28.6}, "rev-vdW-DF2 against r²SCAN+rVV10": {"on_each_member's_sign": {"agree": 2, "disagree": 0}, "on_each_pair's_order": {"agree": 0, "disagree": 0, "too_close_to_tell": 1}, "mean_difference": 0.045, "mean_absolute_difference_as_percent_of_the_mean_size": 3.0, "mean_absolute_difference_in_changes_between_members_as_percent_of_their_mean_size": 78.6}}}]}